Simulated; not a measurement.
{"series": "Adsorption of compounds of Ta on a free sheet of graphene", "what_changes": "the ligands", "about": "These values are gathered from the members' own records, and the series may have further members that aren't given here. A pair of members is compared in the methods that have both. The methods disagree on it if two put it in opposite orders, each by more than any stated margin, and it's otherwise too close to tell if one is within that margin. Signs are counted likewise. A percentage is null where the mean size is within the margin. Agreement between methods doesn't show that they're right.", "quantities": [{"quantity": "adsorption energy, in eV", "methods_and_checks": ["Plane-wave PAW DFT, with one adsorbate in a periodic slab's cell. A learned potential proposed the poses, r²SCAN+rVV10 relaxed the best, and the other functionals took its lowest structure, which they relaxed again on metals and left as it was elsewhere, so another form may be lower in them. Each value is for the lowest structure found in which the adsorbate stays whole, counted from the clean slab and the free adsorbate, and is negative for binding. A member that reacted in every start, or in effect in its lowest structure, is missing. Reactions weren't searched for and no barrier was calculated, so a member with no remark on a lower product may be only metastable too. Members can also differ in their cell, as each one's coverage shows, and unlike surfaces in their slab's thickness and in how fully they're ended."], "members": [{"member": "TaCl5", "note": "0.8 per nm²; no bond to the surface; its class is unchecked against measurements", "r²SCAN+rVV10": -0.48, "rev-vdW-DF2": -0.45, "RPBE-D3": -0.46}, {"member": "Ta(NMe2)5", "note": "0.8 per nm²; no bond to the surface; its class is unchecked against measurements", "r²SCAN+rVV10": -0.73, "rev-vdW-DF2": -0.69, "RPBE-D3": -0.72}, {"member": "Ta(NtBu)(NEt2)3", "note": "0.7 per nm²; no bond to the surface; its class is unchecked against measurements", "r²SCAN+rVV10": -0.97, "rev-vdW-DF2": -0.94, "RPBE-D3": -0.96}], "agreement": {"margin": 0.05, "all methods": {"on_each_member's_sign": {"agree": 3, "disagree": 0}, "on_each_pair's_order": {"agree": 3, "disagree": 0}}, "rev-vdW-DF2 against r²SCAN+rVV10": {"on_each_member's_sign": {"agree": 3, "disagree": 0}, "on_each_pair's_order": {"agree": 3, "disagree": 0}, "mean_difference": 0.0333, "mean_absolute_difference_as_percent_of_the_mean_size": 4.6, "mean_absolute_difference_in_changes_between_members_as_percent_of_their_mean_size": 2.0}, "RPBE-D3 against r²SCAN+rVV10": {"on_each_member's_sign": {"agree": 3, "disagree": 0}, "on_each_pair's_order": {"agree": 3, "disagree": 0}, "mean_difference": 0.0133, "mean_absolute_difference_as_percent_of_the_mean_size": 1.8, "mean_absolute_difference_in_changes_between_members_as_percent_of_their_mean_size": 2.0}}}]}